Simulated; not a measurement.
{"formula": "CoPd2Pt5", "space_group": "I4/mmm", "property": "Bader charges", "method": {"name": "r²SCAN, with Bader's analysis of the density", "program": "our DFT code", "known_error": "In our tests on over 100 crystals, our DFT code's and VASP's mean charges of an element differed by 0.01 e in the median, and by about 0.3 e at most, in perchlorates, where our DFT code's match a calculation with all the electrons."}, "notes": ["A Bader charge is not an oxidation state: in a salt it's usually smaller, and in an alloy it also counts how the atoms share the space.", "Our own script averages the atoms' charges, and gives any maximum of the density on a bond between two like atoms of a non-metal or metalloid to those atoms.", "Electrons between the atoms, as in an electride, count as an atom's unless the density has a maximum there.", "The values leave out spin–orbit coupling.", "The remaining notes are on the crystal's structure and ground state.", "A non-collinear magnetic order, of which none was calculated, may be lower.", "r²SCAN can give a metal moments that are too large, or that the real one lacks, and can choose the wrong order."], "values": {"mean_charges_e": {"Co": 0.81, "Pd": 0.09, "Pt": -0.2}, "mean_basin_volumes_Å3": {"Co": 9.6, "Pd": 14.2, "Pt": 16.1}}, "structure": {"cell": {"a": 3.887, "c": 15.661}, "sites": [["Co", "2a", 0, 0, 0], ["Pd", "4e", 0, 0, 0.2529], ["Pt", "2b", 0, 0, 0.5], ["Pt", "8g", 0, 0.5, 0.1211]], "relaxed_in": "r²SCAN", "starting_structure": "a guess, made by putting other elements into another crystal's structure, and relaxing or resizing it with learned potentials"}, "ground_state": {"method": "r²SCAN", "program": "our DFT code", "energy_above_hull_meV_per_atom": 0, "magnetic_order": "antiferromagnetic"}, "run_times": {"this_property": ["Our DFT code, r²SCAN single point with Bader charges (16 atoms, 450 k-points, spin-polarised): 83 s on 16 vCPUs (AMD EPYC)."]}}